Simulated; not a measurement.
{"material": "amorphous Si₉₅Ti₅ oxynitride with 16% N", "family": "silicate, aluminate and oxynitride glasses", "design": {"Al": 0, "Mg": 0, "Sr": 0, "La": 0, "Y": 0, "Sc": 0, "Ta": 0, "Ti": 5, "nitrogen": 16}, "nominal_atomic_percent": {"Si": 33.31, "Ti": 1.75, "O": 54.55, "N": 10.39}, "method": "One small cell of this glass, which a learned potential quenched from the melt. r²SCAN in the DFT code relaxed the atoms without spin, in a cell whose volume the potential had set, and HSE06 was run on the result. A gap lies between a cell's highest filled and lowest empty levels at Γ, so tail and defect states count. The formation energy is from the elements' crystals and O₂ and N₂ molecules, with no correction. The quench is many orders of magnitude faster than any real melt's, and the glass has no hydrogen or pores, so a deposited film may be denser or lighter. This composition may crystallise, unmix or lose nitrogen when it is really melted.", "check_against_measurements": "None of these values has been checked against measurements.", "atoms_in_the_cell": {"N": 8, "O": 42, "Si": 26, "Ti": 1}, "shows_crystalline_order": false, "formation_energy_ev_per_atom": -2.536, "r2scan_gap_ev": 2.492, "hse06_gap_ev": 3.639, "relaxation": {"converged": true, "steps": 5, "energy_change_ev": -0.087, "largest_force_left_ev_per_angstrom": 0.043}, "structure_from_the_learned_potential": {"cubic_cell_side_angstrom": 10.242, "positions_angstrom": {"N": [[6.864, 9.706, 0.201], [6.445, 7.061, 9.163], [3.499, 0.333, 3.657], [9.121, 0.949, 4.485], [3.378, 10.138, 6.128], [0.158, 8.08, 8.723], [7.877, 2.038, 2.093], [10.213, 7.96, 3.484]], "O": [[7.566, 7.378, 1.752], [5.39, 1.144, 7.109], [8.315, 6.885, 7.179], [1.686, 4.871, 10.118], [5.851, 6.403, 6.464], [4.168, 5.594, 9.583], [5.897, 5.534, 1.344], [0.584, 3.604, 6.832], [2.694, 1.534, 1.009], [5.042, 9.147, 8.262], [9.55, 3.918, 0.664], [2.205, 8.139, 4.912], [9.355, 9.033, 1.089], [4.682, 7.962, 4.658], [7.283, 2.696, 6.71], [9.001, 2.864, 8.56], [2.048, 4.656, 4.936], [6.66, 2.446, 9.453], [7.437, 9.771, 2.836], [3.42, 3.038, 3.054], [4.833, 7.927, 0.491], [3.447, 3.189, 9.24], [7.731, 0.054, 6.528], [10.137, 1.055, 7.043], [8.122, 4.772, 2.596], [1.396, 8.556, 1.085], [2.533, 5.159, 7.582], [6.585, 6.372, 3.893], [0.646, 0.383, 2.591], [0.537, 6.428, 6.289], [3.304, 0.67, 8.773], [10.04, 6.501, 0.728], [9.887, 5.398, 8.611], [7.032, 4.745, 8.2], [1.128, 2.099, 9.09], [5.147, 1.445, 1.687], [4.487, 5.138, 4.556], [1.442, 1.619, 4.817], [10.04, 8.95, 5.993], [10.172, 2.969, 3.039], [6.492, 1.338, 4.572], [3.699, 2.66, 5.508]], "Si": [[9.285, 0.155, 6.015], [7.472, 3.21, 8.247], [7.724, 8.939, 1.475], [3.519, 9.104, 4.736], [7.072, 5.988, 2.416], [7.697, 1.005, 3.5], [3.659, 1.523, 2.349], [0.412, 9.036, 2.326], [5.361, 6.478, 4.921], [0.085, 5.125, 10.168], [0.601, 7.945, 4.992], [6.692, 1.287, 6.202], [6.896, 6.291, 7.716], [0.273, 1.522, 3.701], [5.326, 6.399, 0.082], [2.63, 1.841, 9.65], [3.004, 1.233, 5.085], [0.121, 2.409, 7.86], [9.819, 6.842, 7.799], [8.914, 3.44, 2.088], [3.44, 3.907, 4.46], [2.94, 4.706, 9.107], [1.423, 4.925, 6.405], [0.203, 7.97, 0.105], [5.823, 8.626, 9.578], [4.236, 0.134, 7.585]], "Ti": [[6.644, 1.396, 0.701]]}}, "structure_relaxed_by_dft": {"cubic_cell_side_angstrom": 10.242, "positions_angstrom": {"N": [[6.849, 9.701, 0.193], [6.43, 7.048, 9.156], [3.495, 0.342, 3.656], [9.123, 0.938, 4.483], [3.383, 10.148, 6.124], [0.139, 8.094, 8.702], [7.886, 2.052, 2.099], [10.237, 8.001, 3.483]], "O": [[7.549, 7.377, 1.74], [5.407, 1.118, 7.129], [8.32, 6.856, 7.166], [1.685, 4.852, 10.126], [5.858, 6.38, 6.468], [4.143, 5.621, 9.601], [5.889, 5.53, 1.351], [0.58, 3.601, 6.834], [2.682, 1.547, 1.0], [5.016, 9.118, 8.268], [9.557, 3.935, 0.662], [2.217, 8.133, 4.925], [9.351, 9.038, 1.088], [4.693, 7.958, 4.676], [7.272, 2.684, 6.722], [8.997, 2.855, 8.572], [2.035, 4.65, 4.956], [6.667, 2.421, 9.478], [7.405, 9.805, 2.803], [3.413, 3.04, 3.059], [4.837, 7.924, 0.504], [3.466, 3.192, 9.236], [7.742, 0.043, 6.535], [10.144, 1.055, 7.029], [8.126, 4.78, 2.596], [1.392, 8.59, 1.052], [2.523, 5.154, 7.591], [6.579, 6.361, 3.891], [0.657, 0.396, 2.58], [0.531, 6.438, 6.29], [3.316, 0.679, 8.784], [10.066, 6.523, 0.705], [9.912, 5.407, 8.602], [7.034, 4.73, 8.225], [1.138, 2.104, 9.073], [5.132, 1.455, 1.662], [4.471, 5.133, 4.57], [1.446, 1.628, 4.799], [10.055, 8.953, 5.987], [10.18, 2.976, 3.033], [6.497, 1.317, 4.582], [3.691, 2.656, 5.518]], "Si": [[9.286, 0.144, 6.018], [7.46, 3.189, 8.257], [7.722, 8.938, 1.469], [3.525, 9.091, 4.746], [7.064, 5.987, 2.407], [7.704, 1.011, 3.506], [3.65, 1.532, 2.336], [0.417, 9.047, 2.306], [5.362, 6.466, 4.931], [0.096, 5.146, 10.161], [0.611, 7.956, 4.983], [6.701, 1.268, 6.21], [6.907, 6.272, 7.72], [0.271, 1.52, 3.695], [5.319, 6.402, 0.094], [2.636, 1.858, 9.64], [3.005, 1.233, 5.084], [0.115, 2.41, 7.855], [9.822, 6.849, 7.794], [8.928, 3.456, 2.083], [3.424, 3.905, 4.476], [2.936, 4.711, 9.117], [1.413, 4.925, 6.426], [0.209, 7.994, 0.076], [5.812, 8.612, 9.58], [4.233, 0.116, 7.592]], "Ti": [[6.654, 1.379, 0.715]]}}, "run_times": ["a learned potential's quench at 7 K/ps in LAMMPS, 4 melts to a run, 4 runs (402 atoms): 3,594 to 3,697 s each on 4 vCPUs (AMD EPYC).", "a learned potential's quench of 6 small cells in LAMMPS (80 atoms): 150 s on 4 vCPUs (AMD EPYC).", "r²SCAN relaxation, 6 runs (77 to 80 atoms): 15 to 54 s each on 16 vCPUs (AMD EPYC).", "r²SCAN single point, 6 runs (77 to 80 atoms): 5 to 8 s each on 16 vCPUs (AMD EPYC, Intel Xeon).", "HSE06 single point, 6 runs (77 to 80 atoms): 12 to 18 s each on 16 vCPUs (AMD EPYC)."]}